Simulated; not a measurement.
{"series": "Adsorption of compounds of Al on fluorinated bixbyite In₂O₃(111), with 10.1 F per nm²", "what_changes": "the ligands", "about": "These values are gathered from the members' own records, and the series may have further members that aren't given here. A pair of members is compared in the methods that have both. The methods disagree on it if two put it in opposite orders, each by more than any stated margin, and it's otherwise too close to tell if one is within that margin. Signs are counted likewise. A percentage is null where the mean size is within the margin. Agreement between methods doesn't show that they're right.", "quantities": [{"quantity": "adsorption energy, in eV", "methods_and_checks": ["Plane-wave PAW DFT, with one adsorbate in a periodic slab's cell. A learned potential proposed the poses, r²SCAN+rVV10 relaxed the best, and the other functionals took its lowest structure, which they relaxed again on metals and left as it was elsewhere, so another form may be lower in them. Each value is for the lowest structure found in which the adsorbate stays whole, counted from the clean slab and the free adsorbate, and is negative for binding. A member that reacted in every start, or in effect in its lowest structure, is missing. Reactions weren't searched for and no barrier was calculated, so a member with no remark on a lower product may be only metastable too. Members can also differ in their cell, as each one's coverage shows, and unlike surfaces in their slab's thickness and in how fully they're ended."], "members": [{"member": "AlCl3", "note": "0.6 per nm²; Al bonded to the surface's F at 1.72 Å, with 1 In–F bond of the slab opened; counted from the monomer, though its vapour can be largely dimers; its class is unchecked against measurements", "r²SCAN+rVV10": -2.88, "rev-vdW-DF2": -2.45, "RPBE-D3": -2.16, "HSE06-D3": -2.89, "ωB97M-V": -2.86}, {"member": "AlMe2Cl", "note": "0.6 per nm²; Al bonded to the surface's F at 1.76 Å, with 1 In–F bond of the slab opened; counted from the monomer, though its vapour can be largely dimers; its class is unchecked against measurements", "r²SCAN+rVV10": -2.51, "rev-vdW-DF2": -2.15, "RPBE-D3": -1.9, "HSE06-D3": -2.52, "ωB97M-V": -2.52}, {"member": "AlMe3", "note": "0.6 per nm²; Al bonded to the surface's F at 1.76 Å, with 1 Al–C bond much stretched; counted from the monomer, though its vapour can be largely dimers; the search also met a lower product of a reaction, at -4.88 eV in r²SCAN+rVV10; that product may have a partly filled band, so its energy may depend more than usual on the coverage; its class is unchecked against measurements; its own record has a doubt", "rev-vdW-DF2": -1.98, "RPBE-D3": -1.78, "HSE06-D3": -2.22, "ωB97M-V": -2.18}]}]}